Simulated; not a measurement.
{"reaction": "WBr2F3 + HF → WBrF4 + HBr", "what": "Protolysis in the gas: the F of HF takes the place of Br on W, and that leaves with its H.", "about": "One reaction of two uncharged molecules in the gas. The first is a precursor for atomic layer or chemical vapour deposition, a fragment of one or the product of its earlier exchanges, and the other a co-reactant, etchant, by-product or radical that it may meet. Such reactions run where doses overlap, and are only analogues of those on a surface. The reaction was listed by rule, so the same pair may react faster in another way, and its molecules may never have been made. Each is taken as a monomer, though some, such as BH3 and many of Al's, dimerise. Formulas show which atoms are joined, and no multiple bonds.", "method": {"program": "PySCF 2.15.1, in Gaussian basis sets with density fitting. Elements beyond Kr have scalar-relativistic core potentials, and lighter ones no relativity.", "search": "The learned potential OrbMol-v2 searched each molecule's shapes, conformers and spins. It sought the path from random guesses with the bonds half made, and by drawing the free molecules together, and followed each saddle down on both sides. Isomers of one complex are taken to interconvert freely.", "structures": "The lowest few forms of each molecule and the lowest path's saddles were relaxed in ωB97X-D3(BJ), in def2-TZVP with def2-SVP on C and H. So were that path's intermediates, and the reactants' complex and the deepest one where the potential binds them by over 34 kJ/mol, in one whole spin. That functional also gave the harmonic vibrations (by finite differences), the dipoles, the Mayer bond orders and the Hirshfeld charges, whose free atoms are spherical, spin-restricted Hartree–Fock ones.", "energies": "Single points on those structures in def2-TZVPD, with no counterpoise correction. ωB97M-V is the main method, and each molecule has the spin that is lowest in it. Open shells are unrestricted, and so is a singlet saddle, pair's complex or molecule with a partly filled d shell, where ωB97X-D3(BJ) finds that lower. Those states were tested for stability only in that functional, from which the others start. The d⁰ molecules of Cr, Ru and Os were tested too, unless a doubt says otherwise, but are taken as open shells only where all four functionals prefer that by 8 kJ/mol or more, since exact exchange favours it. Other singlet molecules are restricted and untested. r²SCAN has no exact exchange, and usually puts barriers too low. Spin–orbit coupling is left out, but for the levels of free O, OH and halogen atoms, which are from separate first-order PBE0 runs in our DFT code.", "CCSD(T)": "On restricted Hartree–Fock orbitals with a frozen core, in def2-TZVPP, plus MP2's change on going to def2-QZVPP. It isn't extrapolated to a complete basis. Transition metals' outer s and p shells, and the d shells of Ga to Br and In to I, are correlated in these valence bases with no counterpoise correction, which overbinds their saddles and complexes (by up to 26 kJ/mol, or 39%, in a few tests in MP2).", "thermal_terms": "Ideal gases at 1 bar, of rigid rotors with unscaled harmonic vibrations, each in one conformer. The entropy of modes under about 100 cm⁻¹ is damped by Grimme's formula. All the methods share these terms.", "rates": "Transition-state theory from the free reactants over each saddle, with Eckart's tunnelling. That is in series with their meeting, as hard spheres 5 Å across, and with the products' parting, by detailed balance with such a meeting (or for a single product, with its falling apart at kT/h). They're forward rates, in the limit of high pressure, with any complex in a steady state. An error of 10 kJ/mol changes one eightfold at 300 °C. The shared entropies' error can be tenfold too, and isn't in the spread."}, "known_errors": ["Against measurements on small molecules, ωB97M-V missed three of our five marks. Its reaction enthalpies are off by 7 kJ/mol on average (8%) in 27 cases with no transition metal, which passed, and by 20 (24%) in 14 with one, which missed. Its 16 rates of abstraction are off threefold on average, which passed. Its 12 other rates are off twentyfold, and their changes between like cases by 106%, which missed. The worst are its only two of transition metals: Ti(NMe2)4 with NH3 is ten million times too slow, for no known reason, and Fe(CO)4 with H2, which changes spin, 20,000 times too fast. Its 20 activation energies are off by 7 kJ/mol (42%), which missed. In that order CCSD(T), which lacks that Ti case, is off by 6%, 16%, elevenfold, eightfold and 21%. Four more cases have no calculated rate. Nearly all the rates are of silanes and germanes, and none is of Mo, W, Ru, Rh or Ir, nor of an exchange between centres, a silylation, an addition to an oxo or a transfer of O.", "In 47 random cases with a rate, most of them small, a separate search from other random starts gave one over ten times higher in 1 (2%), by 300,000 times, and over ten times lower in 2.", "DFT refines only the potential's lowest saddle for a stage, unless that fails. "], "molecules": {"WBr2F3": {"spin": "doublet", "reacting_bonds": ["W–Br 2.37 Å, order 1.24"], "charges_e": ["W +0.71"], "dipole_D": 0.47, "symmetry_number": 1}, "HF": {"spin": "singlet", "reacting_bonds": ["H–F 0.93 Å, order 0.97"], "dipole_D": 1.9, "symmetry_number": 1}, "WBrF4": {"spin": "doublet", "reacting_bonds": ["W–F 1.89 Å, order 0.97"], "charges_e": ["W +0.80"], "dipole_D": 0.29, "symmetry_number": 2}, "HBr": {"spin": "singlet", "reacting_bonds": ["H–Br 1.42 Å, order 0.99"], "dipole_D": 0.95, "symmetry_number": 1}}, "reaction_enthalpy_at_298_K_kJ_mol": {"ωB97M-V": -12.0, "PW6B95-D3(BJ)": -3.0, "PBE0-D3(BJ)": 0.2, "r²SCAN-D4": -8.9, "CCSD(T)": -0.2, "range": "12.2 kJ/mol, of values near zero", "signs": "too near zero to tell"}, "of_which_zero_point_kJ_mol": -5.1, "reaction_entropy_at_298_K_J_mol_K": 1.1, "ωB97M-V_reaction_free_energy_at_1_bar_kJ_mol": {"100 °C": -12.5, "200 °C": -12.9, "300 °C": -13.2, "400 °C": -13.6}, "paths": [{"whole_spin": "doublet", "tries": 216, "path": "The lowest found. A lower one may exist.", "stages": [{"saddle_between": "the reactants' complex and the products' complex, by descents in DFT", "imaginary_mode_cm-1": "672i", "enthalpy_over_the_free_reactants_at_298_K_kJ_mol": {"ωB97M-V": -20.8, "PW6B95-D3(BJ)": -13.6, "PBE0-D3(BJ)": -16.8, "r²SCAN-D4": -32.6, "CCSD(T)": -12.5, "range": "20.1 kJ/mol, 104% of their mean size", "signs": "agree"}, "of_which_zero_point_kJ_mol": -4.5, "entropy_at_298_K_J_mol_K": -153.5, "parting": ["W–Br 2.70 Å, order 0.49", "H–F 1.31 Å, order 0.28"], "forming": ["W–F 2.04 Å, order 0.60", "H–Br 1.60 Å, order 0.64"], "charge_on_the_first_reactants_atoms_e": 0.05, "spin_on_them": 0.96, "structure_Å": "W 0.00 0.00 0.00; Br 1.60 -0.28 1.75; Br -1.21 0.51 -2.35; F 0.15 -1.67 -0.73; F -0.32 1.78 0.26; F -1.45 -0.50 1.06; F 1.37 0.58 -1.39; H 0.37 0.69 -2.24"}], "lowest_complexes_found": [{"what": "the reactants' complex", "enthalpy_over_the_free_reactants_at_298_K_kJ_mol": {"ωB97M-V": -47.9, "PW6B95-D3(BJ)": -41.7, "PBE0-D3(BJ)": -40.4, "r²SCAN-D4": -49.1, "range": "8.7 kJ/mol, 19% of their mean size", "signs": "agree"}, "entropy_at_298_K_J_mol_K": -136.0, "parting": ["W–Br 2.49 Å, order 0.95", "H–F 0.95 Å, order 0.88"], "forming": ["W–F 2.35 Å, order 0.23", "H–Br 2.48 Å, order 0.07"], "charge_on_the_first_reactants_atoms_e": -0.15, "spin_on_them": 0.99}]}], "rates": {"°C": [100, 200, 300, 400], "log10_rate_constant_cm3_per_molecule_and_s": {"ωB97M-V": [-11.5, -12.0, -12.2, -12.4], "PW6B95-D3(BJ)": [-12.5, -12.8, -12.9, -12.9], "PBE0-D3(BJ)": [-12.1, -12.4, -12.6, -12.7], "r²SCAN-D4": [-10.0, -10.7, -11.1, -11.5], "CCSD(T)": [-12.7, -12.9, -13.0, -13.0], "range": [2.7, 2.2, 1.9, 1.5]}, "ωB97M-V_log10_chance_per_collision": [-2.2, -2.7, -3.0, -3.2], "ωB97M-V_limited_at_300_°C_by": "a saddle", "ωB97M-V_tunnelling_factor_at_the_highest_saddle": [1.0, 1.0, 1.0, 1.0]}, "doubts": ["An open 5d shell has strong spin–orbit coupling, which is left out, and can move these energies by tens of kJ/mol.", "Some of these results are doubtful; see the notes after them."], "notes_on_the_results": {"doubts": ["Its highest saddle lies below the free reactants in electronic energy, where transition-state theory overstates the rate. No barrier was sought on the way into the complex before it."]}, "run_times": ["search over shapes, conformers and spins, with the learned potential OrbMol-v2, 4 runs (2 to 6 atoms): 12 to 21 s each on 4 vCPUs (AMD EPYC, Intel Xeon).", "ωB97X-D3(BJ) relaxations and vibrations, and single points in four functionals, in PySCF, 2 runs (6 atoms): 1,168 to 3,966 s each on 16 vCPUs (AMD EPYC, Intel Xeon).", "ωB97X-D3(BJ) relaxations and vibrations, and single points in four functionals, in PySCF, 2 runs (2 atoms): 10 s each on 4 vCPUs (AMD EPYC).", "search for a reaction's path, with the learned potential OrbMol-v2, 2 runs (8 atoms): 157 to 286 s each on 16 vCPUs (AMD EPYC).", "ωB97X-D3(BJ) saddle search and vibrations, and single points in four functionals, in PySCF (8 atoms): 3,132 s on 8 vCPUs (AMD EPYC).", "ωB97X-D3(BJ) relaxation of a complex, its vibrations, and single points in four functionals, in PySCF (8 atoms): 1,357 s on 8 vCPUs (AMD EPYC).", "CCSD(T) in a triple-zeta basis, and MP2 in that and a quadruple-zeta one, in PySCF (8 atoms): 13,898 s on 32 vCPUs (AMD EPYC).", "CCSD(T) in a triple-zeta basis, and MP2 in that and a quadruple-zeta one, in PySCF, 2 runs (6 atoms): 3,134 to 5,741 s each on 16 vCPUs (AMD EPYC, Intel Xeon).", "CCSD(T) in a triple-zeta basis, and MP2 in that and a quadruple-zeta one, in PySCF, 2 runs (2 atoms): 4 to 6 s each on 4 vCPUs (AMD EPYC)."]}